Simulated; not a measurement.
{"series": "Thermal ALD on Ni(111) with O2 and then CH3OH", "what_changes": "the metal's precursor", "about": "These values are gathered from the members' own records, and the series may have further members that aren't given here. A pair of members is compared in the methods that have both. The methods disagree on it if two put it in opposite orders, each by more than any stated margin, and it's otherwise too close to tell if one is within that margin. Signs are counted likewise. A percentage is null where the mean size is within the margin. Agreement between methods doesn't show that they're right.", "quantities": [{"quantity": "the lowest temperature at which the film grows, limited or not, in K", "methods_and_checks": ["Our own mean-field simulations of thermal ALD on one face of the film, every 25 °C from 50 to 650 °C, with rate constants from plane-wave DFT: rev-vdW-DF2's structures and vibrations, and each functional's single points. Doses are 10 Pa of the precursor for 2 s and 100 Pa of each co-reactant for 10 s. optB88-vdW is close kin to rev-vdW-DF2, and RPBE has no dispersion, which can give a molecule a false barrier to landing. The model has only the film's own surface and buries free carbon only where a quantity says so, so it can miss the decomposition that ends a real window. It assumes that by-products never return, so that an uphill cycle can run, that a dose of Si or B limits itself, and that just one layer of a compound film can react in a cycle, and mixes freely. It also assumes that H and a co-reactant's own species don't crowd the precursor's, though in DFT's layers they do. Many windows rest on that, so a note gives rev-vdW-DF2's value with shared crowding where it differs. Each cycle has its own list of steps, whose choice can change a carbon-bearing precursor's growth hundreds of times, and decide whether there is any. A full layer can jam, since a step's products need their whole size in it, which can give a false lack of growth. Growth can be very sensitive to those sizes: making one residue 7% smaller cut one cycle's a hundredfold, and giving fragments that differ only in H their own sizes, in place of one, moved some onsets by over 200 K, in several functionals alike. Growth counts as the film's where it's near its composition, the precursor doesn't go on depositing with its residues, and no one foreign solid stays favoured, with over one atom a nm² of its foreign elements on the face, through all the doses (in unlimited growth, the precursor's) of the last cycle, or of most of the last ones where they swing. One usually is after some dose, so a real film may be impure. Growth doesn't count as self-limited where a longer dose of the precursor, or of a co-reactant with Al or Zn, was found to raise the deposit steeply, to several layers. All four functionals put every checked deposition from a halide, a carbonyl or RuO4 too far uphill, by about half of its enthalpy's mean size, so a lack of growth, or etching, may be false even where they agree. This model missed our pass mark against published processes (70% of each outcome right, and temperatures within 50 K, better than guessing their median and 75% in order). So did an earlier version, whose cases guided its changes. It ran at its own doses, on flat faces, and is fitted to no case, but wasn't built blind to any. Growth counted, self-limited or not, at any temperature that the paper tried, unless one foreign solid stayed favoured. The figures are rev-vdW-DF2's. Its new cases are too few for a pass. Of 6 processes that grew the metal, it grew it in 3, but all of those are just old cases with one more dose. In 6 that grew an oxide or a nitride, it grew no metal, but nothing else either. For 7 precursors, its temperatures of decomposition were a mean 219 K from the published ones (42% of the absolute temperature; +162 K with its sign), or 120 K (23%; +40 K) if their carbon can become graphite, against 85 K for guessing their median. Many of the published ones are only upper bounds, and one is disputed. On the old cases, which are no test of the changes, it grew the metal in 19 of the 24 that did (RPBE in 4, and rev-vdW-DF2 in 2 if every adsorbate crowds every other), and wrongly in 3 of the 11 that didn't. It was off by 78 K (16%; +58 K) in 18 lowest reported temperatures of growth, against 47 K for guessing, and by 267 K (50%; +255 K) in 8 of decomposition, or 126 K (24%; +37 K) with graphite, against 86 K. Temperatures outside 50 to 650 °C count as those ends, and without graphite 9 of the 15 precursors didn't decompose below 650 °C. Most of the processes that grew the metal burn the ligands of Ru, Rh or Ir, and none confirms the model's growth from a chloride, or of a silicide or an aluminide. The model also missed our pass mark on published processes for Co, Cu, Ni, Pt, W and four nitrides, with no silicide or aluminide among them. They were listed beforehand, but the model was then changed after runs on closely related cycles, and a few weren't calculated. In rev-vdW-DF2 it grew the metal in 13 of 15 that did (7 if every adsorbate crowds every other, and 4 in RPBE), though two of those were only a Cu precursor's own decomposition. The count stayed at 13 until more of nitrogen's steps were added, which made it 14, but that came after these results had been seen, so the gain is no test. It grew the metal in just 2 of 12 more that had been set aside as poorer tests. It grew a conducting nitride in 2 of 10 that did, and only from 450 °C. Of 28 that gave an oxide, another nitride or nothing, it wrongly grew the conductor in 11 (4 with that crowding), and nothing in 14. With O₂ or O₃ as the only co-reactant, all 12 processes of Co, Cu, Ni and W really gave oxides, but it gave the metal in 7. It was off by a mean 122 K (23% of the absolute temperature; +89 K with its sign) in 11 lowest reported temperatures of growth, most of all on the nitrides, against 79 K for guessing their median. In 11 temperatures of decomposition, many only bounds and none on Cu or Ni, it was off by 264 K (51%; +264 K), or 135 K (26%; +84 K) with graphite, against 66 K. Those figures count as 650 °C the 2 that didn't grow below that, and the 7 that didn't decompose (1 with graphite)."], "members": [{"member": "Ni(CH2CHCH2)2", "note": "None up to 923 K in RPBE. With shared crowding, none. The cycles already deposit from 373 K in r²SCAN+rVV10 (solid NiO), and only the favouring of that solid keeps this from counting. How much of it would form wasn't calculated. At 200 °C rev-vdW-DF2 favours solid C after Ni(CH2CHCH2)2, by 1.19 eV an atom; and NiO after O2, by 0.46 eV an atom; and C after CH3OH, by 0.51 eV an atom. The model keeps such atoms on top, for another dose to remove, so a real film may be less pure, or that solid. With no Hubbard U, rev-vdW-DF2 forms NiO from its elements with a static energy of -1.50 eV, 40% less in size than r²SCAN+rVV10's -2.51, so it may miss an oxide. The precursor's carbon has no sink in the model's main runs, so any that stays shuts the face, and limits the growth by assumption. A lack of deposition by the precursor alone, or a window's upper end, is therefore no sign that it's stable. In the other limit, if its carbon can also become graphite with no barrier, which may be too easy, the precursor alone first goes on depositing at 150 °C in rev-vdW-DF2. Only bare C atoms and chains become graphite, so any other fragments can jam the face, and delay that by over 100 K. NiO leaves as fast as its vapour pressure in the model allows at 550 to 650 °C in RPBE. That rate is an upper bound, and the pressure can be several powers of ten off, so any etching, onset or end of growth there is unsure. Near or below the simulated amounts of O*, DFT's layers rebuild the face or react, so their saturation is unsure, and a real face may go on reacting.", "rev-vdW-DF2": 398.0, "r²SCAN+rVV10": 423.0, "optB88-vdW": 398.0}, {"member": "Ni(CH2CHCH2)Cp", "note": "None up to 923 K in RPBE. With shared crowding, 723 K. The cycles already deposit from 448 K in rev-vdW-DF2 (solid C), 473 K in r²SCAN+rVV10 (solid C) and 473 K in optB88-vdW (solid C), and only the favouring of that solid keeps this from counting. How much of it would form wasn't calculated. At 300 °C rev-vdW-DF2 favours solid C after Ni(CH2CHCH2)Cp, by 0.92 eV an atom; and NiO after O2, by 0.41 eV an atom; and C after CH3OH, by 0.58 eV an atom. The model keeps such atoms on top, for another dose to remove, so a real film may be less pure, or that solid. With no Hubbard U, rev-vdW-DF2 forms NiO from its elements with a static energy of -1.50 eV, 40% less in size than r²SCAN+rVV10's -2.51, so it may miss an oxide. The precursor's carbon has no sink in the model's main runs, so any that stays shuts the face, and limits the growth by assumption. A lack of deposition by the precursor alone, or a window's upper end, is therefore no sign that it's stable. In the other limit, if its carbon can also become graphite with no barrier, which may be too easy, the precursor alone first goes on depositing at 300 °C in rev-vdW-DF2. Only bare C atoms and chains become graphite, so any other fragments can jam the face, and delay that by over 100 K. NiO leaves as fast as its vapour pressure in the model allows at 550 to 650 °C in RPBE. That rate is an upper bound, and the pressure can be several powers of ten off, so any etching, onset or end of growth there is unsure. Near or below the simulated amounts of O*, DFT's layers rebuild the face or react, so their saturation is unsure, and a real face may go on reacting.", "rev-vdW-DF2": 473.0, "r²SCAN+rVV10": 523.0, "optB88-vdW": 523.0}, {"member": "Ni(CO)4", "note": "None up to 923 K in r²SCAN+rVV10. Perhaps lower in rev-vdW-DF2, optB88-vdW and RPBE. With shared crowding, 498 K. The cycles already deposit from 323 K in r²SCAN+rVV10 (solid NiO), and only the favouring of that solid keeps this from counting. How much of it would form wasn't calculated. At 75 °C rev-vdW-DF2 favours solid C after Ni(CO)4, by 0.66 eV an atom; and NiO after O2, by 0.54 eV an atom; and C after CH3OH, by 0.03 eV an atom. The model keeps such atoms on top, for another dose to remove, so a real film may be less pure, or that solid. With no Hubbard U, rev-vdW-DF2 forms NiO from its elements with a static energy of -1.50 eV, 40% less in size than r²SCAN+rVV10's -2.51, so it may miss an oxide. The precursor's carbon has no sink in the model's main runs, so any that stays shuts the face, and limits the growth by assumption. A lack of deposition by the precursor alone, or a window's upper end, is therefore no sign that it's stable. In the other limit, if its carbon can also become graphite with no barrier, which may be too easy, the precursor alone first goes on depositing at 75 °C in rev-vdW-DF2. Only bare C atoms and chains become graphite, so any other fragments can jam the face, and delay that by over 100 K. NiO leaves as fast as its vapour pressure in the model allows at 550 to 650 °C in RPBE. That rate is an upper bound, and the pressure can be several powers of ten off, so any etching, onset or end of growth there is unsure. Near or below the simulated amounts of O*, DFT's layers rebuild the face or react, so their saturation is unsure, and a real face may go on reacting.", "rev-vdW-DF2": 323.0, "optB88-vdW": 323.0, "RPBE": 323.0}, {"member": "Ni(EtCp)2", "note": "None up to 923 K in RPBE. With shared crowding, 648 K. The cycles already deposit from 398 K in rev-vdW-DF2 (solid C), and only the favouring of that solid keeps this from counting. How much of it would form wasn't calculated. At 300 °C rev-vdW-DF2 favours solid C after Ni(EtCp)2, by 0.95 eV an atom; and NiO after O2, by 0.41 eV an atom; and C after CH3OH, by 0.57 eV an atom. The model keeps such atoms on top, for another dose to remove, so a real film may be less pure, or that solid. With no Hubbard U, rev-vdW-DF2 forms NiO from its elements with a static energy of -1.50 eV, 40% less in size than r²SCAN+rVV10's -2.51, so it may miss an oxide. The precursor's carbon has no sink in the model's main runs, so any that stays shuts the face, and limits the growth by assumption. A lack of deposition by the precursor alone, or a window's upper end, is therefore no sign that it's stable. In the other limit, if its carbon can also become graphite with no barrier, which may be too easy, the precursor alone first goes on depositing at 350 °C in rev-vdW-DF2. Only bare C atoms and chains become graphite, so any other fragments can jam the face, and delay that by over 100 K. NiO leaves as fast as its vapour pressure in the model allows at 550 to 650 °C in RPBE. That rate is an upper bound, and the pressure can be several powers of ten off, so any etching, onset or end of growth there is unsure. Near or below the simulated amounts of O*, DFT's layers rebuild the face or react, so their saturation is unsure, and a real face may go on reacting.", "rev-vdW-DF2": 448.0, "r²SCAN+rVV10": 498.0, "optB88-vdW": 423.0}, {"member": "Ni(Me-amd)2", "note": "None up to 923 K in RPBE. With shared crowding, none. The cycles already deposit from 423 K in optB88-vdW (solid NiO), and only the favouring of that solid keeps this from counting. How much of it would form wasn't calculated. At 275 °C rev-vdW-DF2 favours solid C after Ni(Me-amd)2, by 0.95 eV an atom; and NiO after O2, by 0.42 eV an atom; and C after CH3OH, by 0.61 eV an atom. The model keeps such atoms on top, for another dose to remove, so a real film may be less pure, or that solid. With no Hubbard U, rev-vdW-DF2 forms NiO from its elements with a static energy of -1.50 eV, 40% less in size than r²SCAN+rVV10's -2.51, so it may miss an oxide. The precursor's carbon has no sink in the model's main runs, so any that stays shuts the face, and limits the growth by assumption. A lack of deposition by the precursor alone, or a window's upper end, is therefore no sign that it's stable. In the other limit, if its carbon can also become graphite with no barrier, which may be too easy, the precursor alone first goes on depositing at 300 °C in rev-vdW-DF2. Only bare C atoms and chains become graphite, so any other fragments can jam the face, and delay that by over 100 K. NiO leaves as fast as its vapour pressure in the model allows at 550 to 650 °C in RPBE. That rate is an upper bound, and the pressure can be several powers of ten off, so any etching, onset or end of growth there is unsure. Near or below the simulated amounts of CN* and O*, DFT's layers rebuild the face or react, so their saturation is unsure, and a real face may go on reacting.", "rev-vdW-DF2": 423.0, "r²SCAN+rVV10": 573.0, "optB88-vdW": 448.0}, {"member": "Ni(acac)2", "note": "None up to 923 K in RPBE. With shared crowding, none. At 300 °C rev-vdW-DF2 favours solid C after Ni(acac)2, by 0.97 eV an atom; and NiO after O2, by 0.41 eV an atom; and C after CH3OH, by 0.62 eV an atom. The model keeps such atoms on top, for another dose to remove, so a real film may be less pure, or that solid. With no Hubbard U, rev-vdW-DF2 forms NiO from its elements with a static energy of -1.50 eV, 40% less in size than r²SCAN+rVV10's -2.51, so it may miss an oxide. The precursor's carbon has no sink in the model's main runs, so any that stays shuts the face, and limits the growth by assumption. A lack of deposition by the precursor alone, or a window's upper end, is therefore no sign that it's stable. In the other limit, if its carbon can also become graphite with no barrier, which may be too easy, the precursor alone first goes on depositing at 225 °C in rev-vdW-DF2. Only bare C atoms and chains become graphite, so any other fragments can jam the face, and delay that by over 100 K. NiO leaves as fast as its vapour pressure in the model allows at 550 to 650 °C in RPBE. That rate is an upper bound, and the pressure can be several powers of ten off, so any etching, onset or end of growth there is unsure. Near or below the simulated amounts of O*, DFT's layers rebuild the face or react, so their saturation is unsure, and a real face may go on reacting.", "rev-vdW-DF2": 423.0, "r²SCAN+rVV10": 473.0, "optB88-vdW": 423.0}, {"member": "Ni(dmap)2", "note": "None up to 923 K in RPBE. With shared crowding, none. At 225 °C rev-vdW-DF2 favours solid C after Ni(dmap)2, by 0.87 eV an atom; and NiO after O2, by 0.45 eV an atom; and C after CH3OH, by 0.61 eV an atom. The model keeps such atoms on top, for another dose to remove, so a real film may be less pure, or that solid. With no Hubbard U, rev-vdW-DF2 forms NiO from its elements with a static energy of -1.50 eV, 40% less in size than r²SCAN+rVV10's -2.51, so it may miss an oxide. The precursor's carbon has no sink in the model's main runs, so any that stays shuts the face, and limits the growth by assumption. A lack of deposition by the precursor alone, or a window's upper end, is therefore no sign that it's stable. In the other limit, if its carbon can also become graphite with no barrier, which may be too easy, the precursor alone first goes on depositing at 150 °C in rev-vdW-DF2. Only bare C atoms and chains become graphite, so any other fragments can jam the face, and delay that by over 100 K. NiO leaves as fast as its vapour pressure in the model allows at 550 to 650 °C in RPBE. That rate is an upper bound, and the pressure can be several powers of ten off, so any etching, onset or end of growth there is unsure. Growth counts as self-limited at 375 to 475 °C in rev-vdW-DF2, though it's unlimited at a lower temperature. Only thresholds tell the two apart, so it may still rise in step with the dose. Growth counts as self-limited at 225 °C in rev-vdW-DF2, but may not be saturated, since at up to 100 K less the deposit rises steeply with a longer dose. Near or below the simulated amounts of O*, DFT's layers rebuild the face or react, so their saturation is unsure, and a real face may go on reacting.", "rev-vdW-DF2": 448.0, "r²SCAN+rVV10": 448.0, "optB88-vdW": 448.0}, {"member": "Ni(iPr-dad)2", "note": "None up to 923 K in RPBE. With shared crowding, none. The cycles already deposit from 473 K in rev-vdW-DF2 (solid C), 473 K in r²SCAN+rVV10 (solid C) and 473 K in optB88-vdW (solid C), and only the favouring of that solid keeps this from counting. How much of it would form wasn't calculated. At 325 °C rev-vdW-DF2 favours solid C after Ni(iPr-dad)2, by 0.95 eV an atom; and NiO after O2, by 0.39 eV an atom; and C after CH3OH, by 0.61 eV an atom. The model keeps such atoms on top, for another dose to remove, so a real film may be less pure, or that solid. With no Hubbard U, rev-vdW-DF2 forms NiO from its elements with a static energy of -1.50 eV, 40% less in size than r²SCAN+rVV10's -2.51, so it may miss an oxide. The precursor's carbon has no sink in the model's main runs, so any that stays shuts the face, and limits the growth by assumption. A lack of deposition by the precursor alone, or a window's upper end, is therefore no sign that it's stable. In the other limit, if its carbon can also become graphite with no barrier, which may be too easy, the precursor alone first goes on depositing at 200 °C in rev-vdW-DF2. Only bare C atoms and chains become graphite, so any other fragments can jam the face, and delay that by over 100 K. NiO leaves as fast as its vapour pressure in the model allows at 550 to 650 °C in RPBE. That rate is an upper bound, and the pressure can be several powers of ten off, so any etching, onset or end of growth there is unsure. Near or below the simulated amounts of O*, DFT's layers rebuild the face or react, so their saturation is unsure, and a real face may go on reacting.", "rev-vdW-DF2": 498.0, "r²SCAN+rVV10": 548.0, "optB88-vdW": 548.0}, {"member": "Ni(tmeda)Cl2", "note": "None up to 923 K in r²SCAN+rVV10 and RPBE. The cycles already deposit from 848 K in r²SCAN+rVV10 (solid NiO) and 748 K in RPBE (solid C), and only the favouring of that solid keeps this from counting. How much of it would form wasn't calculated. With no Hubbard U, rev-vdW-DF2 forms NiO from its elements with a static energy of -1.50 eV, 40% less in size than r²SCAN+rVV10's -2.51, so it may miss an oxide. The precursor's carbon has no sink in the model's main runs, so any that stays shuts the face, and limits the growth by assumption. A lack of deposition by the precursor alone, or a window's upper end, is therefore no sign that it's stable. In the other limit, if its carbon can also become graphite with no barrier, which may be too easy, the precursor alone first goes on depositing at 500 °C in rev-vdW-DF2. Only bare C atoms and chains become graphite, so any other fragments can jam the face, and delay that by over 100 K. NiO leaves as fast as its vapour pressure in the model allows at 550 to 650 °C in RPBE. That rate is an upper bound, and the pressure can be several powers of ten off, so any etching, onset or end of growth there is unsure. Each functional takes free Ni(tmeda)Cl2 at its own lowest spin, with 0 unpaired electrons in rev-vdW-DF2, but 2 in r²SCAN+rVV10 and 2 in RPBE. On the face they all began from rev-vdW-DF2's spin, so one that favours another may bind it too weakly, by up to several tenths of an eV.", "rev-vdW-DF2": 823.0, "optB88-vdW": 848.0}, {"member": "NiCl2", "note": "None up to 923 K in r²SCAN+rVV10 and RPBE. The cycles already deposit from 648 K in rev-vdW-DF2 (solid NiO), 673 K in r²SCAN+rVV10 (solid NiO) and 673 K in optB88-vdW (solid NiO), and only the favouring of that solid keeps this from counting. How much of it would form wasn't calculated. For this halide the functionals may err downhill. rev-vdW-DF2's enthalpy of NiCl2(g) → Ni(s) + Cl2(g) at 25 °C is 0.29 eV, 63% under CCSD(T)'s 0.78 (which uses the metal's measured sublimation), and optB88-vdW's is near it. So their growth, above all by the precursor alone, may be false or begin too cold. With no Hubbard U, rev-vdW-DF2 forms NiO from its elements with a static energy of -1.50 eV, 40% less in size than r²SCAN+rVV10's -2.51, so it may miss an oxide. NiO leaves as fast as its vapour pressure in the model allows at 550 to 650 °C in RPBE. That rate is an upper bound, and the pressure can be several powers of ten off, so any etching, onset or end of growth there is unsure. In rev-vdW-DF2 NiCl2's dose is over 10,000 times its vapour pressure at 50 to 275 °C, so it would probably just condense there. The model doesn't let it, so any growth there may be false. Near or below the simulated amounts of O*, DFT's layers rebuild the face or react, so their saturation is unsure, and a real face may go on reacting.", "rev-vdW-DF2": 798.0, "optB88-vdW": 898.0}, {"member": "NiCp(NO)", "note": "With shared crowding, 673 K. The cycles already deposit from 498 K in r²SCAN+rVV10 (solid C) and 498 K in RPBE (solid C), and only the favouring of that solid keeps this from counting. How much of it would form wasn't calculated. At 325 °C rev-vdW-DF2 favours solid C after NiCp(NO), by 1.16 eV an atom; and NiO after O2, by 0.39 eV an atom; and C after CH3OH, by 0.59 eV an atom. The model keeps such atoms on top, for another dose to remove, so a real film may be less pure, or that solid. With no Hubbard U, rev-vdW-DF2 forms NiO from its elements with a static energy of -1.50 eV, 40% less in size than r²SCAN+rVV10's -2.51, so it may miss an oxide. The precursor's carbon has no sink in the model's main runs, so any that stays shuts the face, and limits the growth by assumption. A lack of deposition by the precursor alone, or a window's upper end, is therefore no sign that it's stable. In the other limit, if its carbon can also become graphite with no barrier, which may be too easy, the precursor alone first goes on depositing at 300 °C in rev-vdW-DF2. Only bare C atoms and chains become graphite, so any other fragments can jam the face, and delay that by over 100 K. NiO leaves as fast as its vapour pressure in the model allows at 550 to 650 °C in RPBE. That rate is an upper bound, and the pressure can be several powers of ten off, so any etching, onset or end of growth there is unsure. At 200 °C in r²SCAN+rVV10 the cycles don't settle, but swing, and their mean is given. Such swings need the model's uniform layer, and may not be real. Near or below the simulated amounts of O*, DFT's layers rebuild the face or react, so their saturation is unsure, and a real face may go on reacting.", "rev-vdW-DF2": 523.0, "r²SCAN+rVV10": 548.0, "optB88-vdW": 523.0, "RPBE": 523.0}, {"member": "NiCp2", "note": "None up to 923 K in RPBE. With shared crowding, 673 K. The cycles already deposit from 323 K in rev-vdW-DF2 (solid C), 348 K in r²SCAN+rVV10 (solid NiO) and 323 K in optB88-vdW (solid C), and only the favouring of that solid keeps this from counting. How much of it would form wasn't calculated. At 325 °C rev-vdW-DF2 favours solid C after NiCp2, by 1.03 eV an atom; and NiO after O2, by 0.39 eV an atom; and C after CH3OH, by 0.59 eV an atom. The model keeps such atoms on top, for another dose to remove, so a real film may be less pure, or that solid. With no Hubbard U, rev-vdW-DF2 forms NiO from its elements with a static energy of -1.50 eV, 40% less in size than r²SCAN+rVV10's -2.51, so it may miss an oxide. The precursor's carbon has no sink in the model's main runs, so any that stays shuts the face, and limits the growth by assumption. A lack of deposition by the precursor alone, or a window's upper end, is therefore no sign that it's stable. In the other limit, if its carbon can also become graphite with no barrier, which may be too easy, the precursor alone first goes on depositing at 275 °C in rev-vdW-DF2. Only bare C atoms and chains become graphite, so any other fragments can jam the face, and delay that by over 100 K. NiO leaves as fast as its vapour pressure in the model allows at 550 to 650 °C in RPBE. That rate is an upper bound, and the pressure can be several powers of ten off, so any etching, onset or end of growth there is unsure. Near or below the simulated amounts of O*, DFT's layers rebuild the face or react, so their saturation is unsure, and a real face may go on reacting.", "rev-vdW-DF2": 348.0, "r²SCAN+rVV10": 548.0, "optB88-vdW": 523.0}], "agreement": {"all methods but RPBE": {"on_each_member's_sign": {"agree": 12, "disagree": 0}, "on_each_pair's_order": {"agree": 38, "disagree": 6, "too_close_to_tell": 22}}, "all methods": {"on_each_member's_sign": {"agree": 12, "disagree": 0}, "on_each_pair's_order": {"agree": 38, "disagree": 6, "too_close_to_tell": 22}}, "optB88-vdW against rev-vdW-DF2": {"on_each_member's_sign": {"agree": 12, "disagree": 0}, "on_each_pair's_order": {"agree": 42, "disagree": 5, "too_close_to_tell": 19}, "mean_difference": 33.3, "mean_absolute_difference_as_percent_of_the_mean_size": 7.6, "mean_absolute_difference_in_changes_between_members_as_percent_of_their_mean_size": 34.7}, "r²SCAN+rVV10 against rev-vdW-DF2": {"on_each_member's_sign": {"agree": 9, "disagree": 0}, "on_each_pair's_order": {"agree": 11, "disagree": 5, "too_close_to_tell": 20}, "mean_difference": 66.7, "mean_absolute_difference_as_percent_of_the_mean_size": 15.1, "mean_absolute_difference_in_changes_between_members_as_percent_of_their_mean_size": 108.9}, "RPBE against rev-vdW-DF2": {"on_each_member's_sign": {"agree": 2, "disagree": 0}, "on_each_pair's_order": {"agree": 1, "disagree": 0}, "mean_difference": 0.0, "mean_absolute_difference_as_percent_of_the_mean_size": 0.0, "mean_absolute_difference_in_changes_between_members_as_percent_of_their_mean_size": 0.0}}}, {"quantity": "the lowest temperature at which the precursor by itself goes on depositing its metal, or a carbide, nitride, oxide or phosphide of it, in K", "methods_and_checks": ["Our own mean-field simulations of thermal ALD on one face of the film, every 25 °C from 50 to 650 °C, with rate constants from plane-wave DFT: rev-vdW-DF2's structures and vibrations, and each functional's single points. Doses are 10 Pa of the precursor for 2 s and 100 Pa of each co-reactant for 10 s. optB88-vdW is close kin to rev-vdW-DF2, and RPBE has no dispersion, which can give a molecule a false barrier to landing. The model has only the film's own surface and buries free carbon only where a quantity says so, so it can miss the decomposition that ends a real window. It assumes that by-products never return, so that an uphill cycle can run, that a dose of Si or B limits itself, and that just one layer of a compound film can react in a cycle, and mixes freely. It also assumes that H and a co-reactant's own species don't crowd the precursor's, though in DFT's layers they do. Many windows rest on that, so a note gives rev-vdW-DF2's value with shared crowding where it differs. Each cycle has its own list of steps, whose choice can change a carbon-bearing precursor's growth hundreds of times, and decide whether there is any. A full layer can jam, since a step's products need their whole size in it, which can give a false lack of growth. Growth can be very sensitive to those sizes: making one residue 7% smaller cut one cycle's a hundredfold, and giving fragments that differ only in H their own sizes, in place of one, moved some onsets by over 200 K, in several functionals alike. Growth counts as the film's where it's near its composition, the precursor doesn't go on depositing with its residues, and no one foreign solid stays favoured, with over one atom a nm² of its foreign elements on the face, through all the doses (in unlimited growth, the precursor's) of the last cycle, or of most of the last ones where they swing. One usually is after some dose, so a real film may be impure. Growth doesn't count as self-limited where a longer dose of the precursor, or of a co-reactant with Al or Zn, was found to raise the deposit steeply, to several layers. All four functionals put every checked deposition from a halide, a carbonyl or RuO4 too far uphill, by about half of its enthalpy's mean size, so a lack of growth, or etching, may be false even where they agree. This model missed our pass mark against published processes (70% of each outcome right, and temperatures within 50 K, better than guessing their median and 75% in order). So did an earlier version, whose cases guided its changes. It ran at its own doses, on flat faces, and is fitted to no case, but wasn't built blind to any. Growth counted, self-limited or not, at any temperature that the paper tried, unless one foreign solid stayed favoured. The figures are rev-vdW-DF2's. Its new cases are too few for a pass. Of 6 processes that grew the metal, it grew it in 3, but all of those are just old cases with one more dose. In 6 that grew an oxide or a nitride, it grew no metal, but nothing else either. For 7 precursors, its temperatures of decomposition were a mean 219 K from the published ones (42% of the absolute temperature; +162 K with its sign), or 120 K (23%; +40 K) if their carbon can become graphite, against 85 K for guessing their median. Many of the published ones are only upper bounds, and one is disputed. On the old cases, which are no test of the changes, it grew the metal in 19 of the 24 that did (RPBE in 4, and rev-vdW-DF2 in 2 if every adsorbate crowds every other), and wrongly in 3 of the 11 that didn't. It was off by 78 K (16%; +58 K) in 18 lowest reported temperatures of growth, against 47 K for guessing, and by 267 K (50%; +255 K) in 8 of decomposition, or 126 K (24%; +37 K) with graphite, against 86 K. Temperatures outside 50 to 650 °C count as those ends, and without graphite 9 of the 15 precursors didn't decompose below 650 °C. Most of the processes that grew the metal burn the ligands of Ru, Rh or Ir, and none confirms the model's growth from a chloride, or of a silicide or an aluminide. The model also missed our pass mark on published processes for Co, Cu, Ni, Pt, W and four nitrides, with no silicide or aluminide among them. They were listed beforehand, but the model was then changed after runs on closely related cycles, and a few weren't calculated. In rev-vdW-DF2 it grew the metal in 13 of 15 that did (7 if every adsorbate crowds every other, and 4 in RPBE), though two of those were only a Cu precursor's own decomposition. The count stayed at 13 until more of nitrogen's steps were added, which made it 14, but that came after these results had been seen, so the gain is no test. It grew the metal in just 2 of 12 more that had been set aside as poorer tests. It grew a conducting nitride in 2 of 10 that did, and only from 450 °C. Of 28 that gave an oxide, another nitride or nothing, it wrongly grew the conductor in 11 (4 with that crowding), and nothing in 14. With O₂ or O₃ as the only co-reactant, all 12 processes of Co, Cu, Ni and W really gave oxides, but it gave the metal in 7. It was off by a mean 122 K (23% of the absolute temperature; +89 K with its sign) in 11 lowest reported temperatures of growth, most of all on the nitrides, against 79 K for guessing their median. In 11 temperatures of decomposition, many only bounds and none on Cu or Ni, it was off by 264 K (51%; +264 K), or 135 K (26%; +84 K) with graphite, against 66 K. Those figures count as 650 °C the 2 that didn't grow below that, and the 7 that didn't decompose (1 with graphite)."], "members": [{"member": "Ni(CH2CHCH2)2", "note": "No temperature can be given in RPBE. With shared crowding, 473 K. The precursor's carbon has no sink in the model's main runs, so any that stays shuts the face, and limits the growth by assumption. A lack of deposition by the precursor alone, or a window's upper end, is therefore no sign that it's stable. In the other limit, if its carbon can also become graphite with no barrier, which may be too easy, the precursor alone first goes on depositing at 150 °C in rev-vdW-DF2. Only bare C atoms and chains become graphite, so any other fragments can jam the face, and delay that by over 100 K.", "rev-vdW-DF2": 498.0, "r²SCAN+rVV10": 573.0, "optB88-vdW": 473.0}, {"member": "Ni(CH2CHCH2)Cp", "note": "No temperature can be given in RPBE. With shared crowding, 798 K. The precursor's carbon has no sink in the model's main runs, so any that stays shuts the face, and limits the growth by assumption. A lack of deposition by the precursor alone, or a window's upper end, is therefore no sign that it's stable. In the other limit, if its carbon can also become graphite with no barrier, which may be too easy, the precursor alone first goes on depositing at 300 °C in rev-vdW-DF2. Only bare C atoms and chains become graphite, so any other fragments can jam the face, and delay that by over 100 K.", "rev-vdW-DF2": 823.0, "r²SCAN+rVV10": 873.0, "optB88-vdW": 798.0}, {"member": "Ni(CO)4", "note": "Perhaps lower in RPBE. With no Hubbard U, rev-vdW-DF2 forms NiO from its elements with a static energy of -1.50 eV, 40% less in size than r²SCAN+rVV10's -2.51, so it may miss an oxide. The precursor's carbon has no sink in the model's main runs, so any that stays shuts the face, and limits the growth by assumption. A lack of deposition by the precursor alone, or a window's upper end, is therefore no sign that it's stable. In the other limit, if its carbon can also become graphite with no barrier, which may be too easy, the precursor alone first goes on depositing at 75 °C in rev-vdW-DF2. Only bare C atoms and chains become graphite, so any other fragments can jam the face, and delay that by over 100 K. Near or below the simulated amounts of O*, DFT's layers rebuild the face or react, so their saturation is unsure, and a real face may go on reacting.", "rev-vdW-DF2": 348.0, "r²SCAN+rVV10": 348.0, "optB88-vdW": 348.0, "RPBE": 323.0}, {"member": "Ni(EtCp)2", "note": "No temperature can be given in rev-vdW-DF2, r²SCAN+rVV10, optB88-vdW and RPBE. The precursor's carbon has no sink in the model's main runs, so any that stays shuts the face, and limits the growth by assumption. A lack of deposition by the precursor alone, or a window's upper end, is therefore no sign that it's stable. In the other limit, if its carbon can also become graphite with no barrier, which may be too easy, the precursor alone first goes on depositing at 350 °C in rev-vdW-DF2. Only bare C atoms and chains become graphite, so any other fragments can jam the face, and delay that by over 100 K."}, {"member": "Ni(Me-amd)2", "note": "No temperature can be given in rev-vdW-DF2, r²SCAN+rVV10, optB88-vdW and RPBE. The precursor's carbon has no sink in the model's main runs, so any that stays shuts the face, and limits the growth by assumption. A lack of deposition by the precursor alone, or a window's upper end, is therefore no sign that it's stable. In the other limit, if its carbon can also become graphite with no barrier, which may be too easy, the precursor alone first goes on depositing at 300 °C in rev-vdW-DF2. Only bare C atoms and chains become graphite, so any other fragments can jam the face, and delay that by over 100 K. Near or below the simulated amounts of CN*, DFT's layers rebuild the face or react, so their saturation is unsure, and a real face may go on reacting."}, {"member": "Ni(acac)2", "note": "No temperature can be given in rev-vdW-DF2, r²SCAN+rVV10, optB88-vdW and RPBE. With no Hubbard U, rev-vdW-DF2 forms NiO from its elements with a static energy of -1.50 eV, 40% less in size than r²SCAN+rVV10's -2.51, so it may miss an oxide. The precursor's carbon has no sink in the model's main runs, so any that stays shuts the face, and limits the growth by assumption. A lack of deposition by the precursor alone, or a window's upper end, is therefore no sign that it's stable. In the other limit, if its carbon can also become graphite with no barrier, which may be too easy, the precursor alone first goes on depositing at 225 °C in rev-vdW-DF2. Only bare C atoms and chains become graphite, so any other fragments can jam the face, and delay that by over 100 K. Near or below the simulated amounts of O*, DFT's layers rebuild the face or react, so their saturation is unsure, and a real face may go on reacting."}, {"member": "Ni(dmap)2", "note": "No temperature can be given in r²SCAN+rVV10 and RPBE. With shared crowding, 473 K. With no Hubbard U, rev-vdW-DF2 forms NiO from its elements with a static energy of -1.50 eV, 40% less in size than r²SCAN+rVV10's -2.51, so it may miss an oxide. The precursor's carbon has no sink in the model's main runs, so any that stays shuts the face, and limits the growth by assumption. A lack of deposition by the precursor alone, or a window's upper end, is therefore no sign that it's stable. In the other limit, if its carbon can also become graphite with no barrier, which may be too easy, the precursor alone first goes on depositing at 150 °C in rev-vdW-DF2. Only bare C atoms and chains become graphite, so any other fragments can jam the face, and delay that by over 100 K. Near or below the simulated amounts of O*, DFT's layers rebuild the face or react, so their saturation is unsure, and a real face may go on reacting.", "rev-vdW-DF2": 448.0, "optB88-vdW": 448.0}, {"member": "Ni(iPr-dad)2", "note": "No temperature can be given in rev-vdW-DF2, r²SCAN+rVV10, optB88-vdW and RPBE. The precursor's carbon has no sink in the model's main runs, so any that stays shuts the face, and limits the growth by assumption. A lack of deposition by the precursor alone, or a window's upper end, is therefore no sign that it's stable. In the other limit, if its carbon can also become graphite with no barrier, which may be too easy, the precursor alone first goes on depositing at 200 °C in rev-vdW-DF2. Only bare C atoms and chains become graphite, so any other fragments can jam the face, and delay that by over 100 K."}, {"member": "Ni(tmeda)Cl2", "note": "No temperature can be given in r²SCAN+rVV10. With shared crowding, 798 K. The precursor's carbon has no sink in the model's main runs, so any that stays shuts the face, and limits the growth by assumption. A lack of deposition by the precursor alone, or a window's upper end, is therefore no sign that it's stable. In the other limit, if its carbon can also become graphite with no barrier, which may be too easy, the precursor alone first goes on depositing at 500 °C in rev-vdW-DF2. Only bare C atoms and chains become graphite, so any other fragments can jam the face, and delay that by over 100 K. Each functional takes free Ni(tmeda)Cl2 at its own lowest spin, with 0 unpaired electrons in rev-vdW-DF2, but 2 in r²SCAN+rVV10 and 2 in RPBE. On the face they all began from rev-vdW-DF2's spin, so one that favours another may bind it too weakly, by up to several tenths of an eV.", "rev-vdW-DF2": 773.0, "optB88-vdW": 823.0, "RPBE": 623.0}, {"member": "NiCl2", "note": "For this halide the functionals may err downhill. rev-vdW-DF2's enthalpy of NiCl2(g) → Ni(s) + Cl2(g) at 25 °C is 0.29 eV, 63% under CCSD(T)'s 0.78 (which uses the metal's measured sublimation), and optB88-vdW's is near it. So their growth, above all by the precursor alone, may be false or begin too cold. In rev-vdW-DF2 NiCl2's dose is over 10,000 times its vapour pressure at 50 to 275 °C, so it would probably just condense there. The model doesn't let it, so any growth there may be false.", "rev-vdW-DF2": 598.0, "r²SCAN+rVV10": 923.0, "optB88-vdW": 623.0, "RPBE": 923.0}, {"member": "NiCp(NO)", "note": "With shared crowding, 823 K. With no Hubbard U, rev-vdW-DF2 forms NiO from its elements with a static energy of -1.50 eV, 40% less in size than r²SCAN+rVV10's -2.51, so it may miss an oxide. The precursor's carbon has no sink in the model's main runs, so any that stays shuts the face, and limits the growth by assumption. A lack of deposition by the precursor alone, or a window's upper end, is therefore no sign that it's stable. In the other limit, if its carbon can also become graphite with no barrier, which may be too easy, the precursor alone first goes on depositing at 300 °C in rev-vdW-DF2. Only bare C atoms and chains become graphite, so any other fragments can jam the face, and delay that by over 100 K. Near or below the simulated amounts of O*, DFT's layers rebuild the face or react, so their saturation is unsure, and a real face may go on reacting.", "rev-vdW-DF2": 798.0, "r²SCAN+rVV10": 773.0, "optB88-vdW": 798.0, "RPBE": 673.0}, {"member": "NiCp2", "note": "No temperature can be given in rev-vdW-DF2, r²SCAN+rVV10, optB88-vdW and RPBE. The precursor's carbon has no sink in the model's main runs, so any that stays shuts the face, and limits the growth by assumption. A lack of deposition by the precursor alone, or a window's upper end, is therefore no sign that it's stable. In the other limit, if its carbon can also become graphite with no barrier, which may be too easy, the precursor alone first goes on depositing at 275 °C in rev-vdW-DF2. Only bare C atoms and chains become graphite, so any other fragments can jam the face, and delay that by over 100 K."}], "agreement": {"all methods but RPBE": {"on_each_member's_sign": {"agree": 7, "disagree": 0}, "on_each_pair's_order": {"agree": 15, "disagree": 2, "too_close_to_tell": 4}}, "all methods": {"on_each_member's_sign": {"agree": 7, "disagree": 0}, "on_each_pair's_order": {"agree": 14, "disagree": 3, "too_close_to_tell": 4}}, "optB88-vdW against rev-vdW-DF2": {"on_each_member's_sign": {"agree": 7, "disagree": 0}, "on_each_pair's_order": {"agree": 17, "disagree": 0, "too_close_to_tell": 4}, "mean_difference": 3.57, "mean_absolute_difference_as_percent_of_the_mean_size": 2.9, "mean_absolute_difference_in_changes_between_members_as_percent_of_their_mean_size": 13.5}, "r²SCAN+rVV10 against rev-vdW-DF2": {"on_each_member's_sign": {"agree": 5, "disagree": 0}, "on_each_pair's_order": {"agree": 7, "disagree": 2, "too_close_to_tell": 1}, "mean_difference": 85.0, "mean_absolute_difference_as_percent_of_the_mean_size": 15.5, "mean_absolute_difference_in_changes_between_members_as_percent_of_their_mean_size": 62.0}, "RPBE against rev-vdW-DF2": {"on_each_member's_sign": {"agree": 4, "disagree": 0}, "on_each_pair's_order": {"agree": 3, "disagree": 2, "too_close_to_tell": 1}, "mean_difference": 6.25, "mean_absolute_difference_as_percent_of_the_mean_size": 24.8, "mean_absolute_difference_in_changes_between_members_as_percent_of_their_mean_size": 100.0}}}, {"quantity": "the lowest temperature at which one dose of the precursor by itself leaves a C atom a nm² in broken ligands, in K", "methods_and_checks": ["Our own mean-field simulations of thermal ALD on one face of the film, every 25 °C from 50 to 650 °C, with rate constants from plane-wave DFT: rev-vdW-DF2's structures and vibrations, and each functional's single points. Doses are 10 Pa of the precursor for 2 s and 100 Pa of each co-reactant for 10 s. optB88-vdW is close kin to rev-vdW-DF2, and RPBE has no dispersion, which can give a molecule a false barrier to landing. The model has only the film's own surface and buries free carbon only where a quantity says so, so it can miss the decomposition that ends a real window. It assumes that by-products never return, so that an uphill cycle can run, that a dose of Si or B limits itself, and that just one layer of a compound film can react in a cycle, and mixes freely. It also assumes that H and a co-reactant's own species don't crowd the precursor's, though in DFT's layers they do. Many windows rest on that, so a note gives rev-vdW-DF2's value with shared crowding where it differs. Each cycle has its own list of steps, whose choice can change a carbon-bearing precursor's growth hundreds of times, and decide whether there is any. A full layer can jam, since a step's products need their whole size in it, which can give a false lack of growth. Growth can be very sensitive to those sizes: making one residue 7% smaller cut one cycle's a hundredfold, and giving fragments that differ only in H their own sizes, in place of one, moved some onsets by over 200 K, in several functionals alike. Growth counts as the film's where it's near its composition, the precursor doesn't go on depositing with its residues, and no one foreign solid stays favoured, with over one atom a nm² of its foreign elements on the face, through all the doses (in unlimited growth, the precursor's) of the last cycle, or of most of the last ones where they swing. One usually is after some dose, so a real film may be impure. Growth doesn't count as self-limited where a longer dose of the precursor, or of a co-reactant with Al or Zn, was found to raise the deposit steeply, to several layers. All four functionals put every checked deposition from a halide, a carbonyl or RuO4 too far uphill, by about half of its enthalpy's mean size, so a lack of growth, or etching, may be false even where they agree. This model missed our pass mark against published processes (70% of each outcome right, and temperatures within 50 K, better than guessing their median and 75% in order). So did an earlier version, whose cases guided its changes. It ran at its own doses, on flat faces, and is fitted to no case, but wasn't built blind to any. Growth counted, self-limited or not, at any temperature that the paper tried, unless one foreign solid stayed favoured. The figures are rev-vdW-DF2's. Its new cases are too few for a pass. Of 6 processes that grew the metal, it grew it in 3, but all of those are just old cases with one more dose. In 6 that grew an oxide or a nitride, it grew no metal, but nothing else either. For 7 precursors, its temperatures of decomposition were a mean 219 K from the published ones (42% of the absolute temperature; +162 K with its sign), or 120 K (23%; +40 K) if their carbon can become graphite, against 85 K for guessing their median. Many of the published ones are only upper bounds, and one is disputed. On the old cases, which are no test of the changes, it grew the metal in 19 of the 24 that did (RPBE in 4, and rev-vdW-DF2 in 2 if every adsorbate crowds every other), and wrongly in 3 of the 11 that didn't. It was off by 78 K (16%; +58 K) in 18 lowest reported temperatures of growth, against 47 K for guessing, and by 267 K (50%; +255 K) in 8 of decomposition, or 126 K (24%; +37 K) with graphite, against 86 K. Temperatures outside 50 to 650 °C count as those ends, and without graphite 9 of the 15 precursors didn't decompose below 650 °C. Most of the processes that grew the metal burn the ligands of Ru, Rh or Ir, and none confirms the model's growth from a chloride, or of a silicide or an aluminide. The model also missed our pass mark on published processes for Co, Cu, Ni, Pt, W and four nitrides, with no silicide or aluminide among them. They were listed beforehand, but the model was then changed after runs on closely related cycles, and a few weren't calculated. In rev-vdW-DF2 it grew the metal in 13 of 15 that did (7 if every adsorbate crowds every other, and 4 in RPBE), though two of those were only a Cu precursor's own decomposition. The count stayed at 13 until more of nitrogen's steps were added, which made it 14, but that came after these results had been seen, so the gain is no test. It grew the metal in just 2 of 12 more that had been set aside as poorer tests. It grew a conducting nitride in 2 of 10 that did, and only from 450 °C. Of 28 that gave an oxide, another nitride or nothing, it wrongly grew the conductor in 11 (4 with that crowding), and nothing in 14. With O₂ or O₃ as the only co-reactant, all 12 processes of Co, Cu, Ni and W really gave oxides, but it gave the metal in 7. It was off by a mean 122 K (23% of the absolute temperature; +89 K with its sign) in 11 lowest reported temperatures of growth, most of all on the nitrides, against 79 K for guessing their median. In 11 temperatures of decomposition, many only bounds and none on Cu or Ni, it was off by 264 K (51%; +264 K), or 135 K (26%; +84 K) with graphite, against 66 K. Those figures count as 650 °C the 2 that didn't grow below that, and the 7 that didn't decompose (1 with graphite)."], "members": [{"member": "Ni(CH2CHCH2)2", "note": "Perhaps lower in rev-vdW-DF2, r²SCAN+rVV10 and optB88-vdW. The precursor's carbon has no sink in the model's main runs, so any that stays shuts the face, and limits the growth by assumption. A lack of deposition by the precursor alone, or a window's upper end, is therefore no sign that it's stable. In the other limit, if its carbon can also become graphite with no barrier, which may be too easy, the precursor alone first goes on depositing at 150 °C in rev-vdW-DF2. Only bare C atoms and chains become graphite, so any other fragments can jam the face, and delay that by over 100 K.", "rev-vdW-DF2": 323.0, "r²SCAN+rVV10": 323.0, "optB88-vdW": 323.0, "RPBE": 923.0}, {"member": "Ni(CH2CHCH2)Cp", "note": "None up to 923 K in RPBE. Perhaps lower in rev-vdW-DF2, r²SCAN+rVV10 and optB88-vdW. The precursor's carbon has no sink in the model's main runs, so any that stays shuts the face, and limits the growth by assumption. A lack of deposition by the precursor alone, or a window's upper end, is therefore no sign that it's stable. In the other limit, if its carbon can also become graphite with no barrier, which may be too easy, the precursor alone first goes on depositing at 300 °C in rev-vdW-DF2. Only bare C atoms and chains become graphite, so any other fragments can jam the face, and delay that by over 100 K.", "rev-vdW-DF2": 323.0, "r²SCAN+rVV10": 323.0, "optB88-vdW": 323.0}, {"member": "Ni(CO)4", "note": "None up to 923 K in rev-vdW-DF2, r²SCAN+rVV10, optB88-vdW and RPBE. With no Hubbard U, rev-vdW-DF2 forms NiO from its elements with a static energy of -1.50 eV, 40% less in size than r²SCAN+rVV10's -2.51, so it may miss an oxide. The precursor's carbon has no sink in the model's main runs, so any that stays shuts the face, and limits the growth by assumption. A lack of deposition by the precursor alone, or a window's upper end, is therefore no sign that it's stable. In the other limit, if its carbon can also become graphite with no barrier, which may be too easy, the precursor alone first goes on depositing at 75 °C in rev-vdW-DF2. Only bare C atoms and chains become graphite, so any other fragments can jam the face, and delay that by over 100 K. Near or below the simulated amounts of O*, DFT's layers rebuild the face or react, so their saturation is unsure, and a real face may go on reacting."}, {"member": "Ni(EtCp)2", "note": "None up to 923 K in RPBE. Perhaps lower in rev-vdW-DF2, r²SCAN+rVV10 and optB88-vdW. The precursor's carbon has no sink in the model's main runs, so any that stays shuts the face, and limits the growth by assumption. A lack of deposition by the precursor alone, or a window's upper end, is therefore no sign that it's stable. In the other limit, if its carbon can also become graphite with no barrier, which may be too easy, the precursor alone first goes on depositing at 350 °C in rev-vdW-DF2. Only bare C atoms and chains become graphite, so any other fragments can jam the face, and delay that by over 100 K.", "rev-vdW-DF2": 323.0, "r²SCAN+rVV10": 323.0, "optB88-vdW": 323.0}, {"member": "Ni(Me-amd)2", "note": "None up to 923 K in RPBE. Perhaps lower in rev-vdW-DF2, r²SCAN+rVV10 and optB88-vdW. The precursor's carbon has no sink in the model's main runs, so any that stays shuts the face, and limits the growth by assumption. A lack of deposition by the precursor alone, or a window's upper end, is therefore no sign that it's stable. In the other limit, if its carbon can also become graphite with no barrier, which may be too easy, the precursor alone first goes on depositing at 300 °C in rev-vdW-DF2. Only bare C atoms and chains become graphite, so any other fragments can jam the face, and delay that by over 100 K. Near or below the simulated amounts of CN*, DFT's layers rebuild the face or react, so their saturation is unsure, and a real face may go on reacting.", "rev-vdW-DF2": 323.0, "r²SCAN+rVV10": 323.0, "optB88-vdW": 323.0}, {"member": "Ni(acac)2", "note": "None up to 923 K in RPBE. Perhaps lower in rev-vdW-DF2, r²SCAN+rVV10 and optB88-vdW. With no Hubbard U, rev-vdW-DF2 forms NiO from its elements with a static energy of -1.50 eV, 40% less in size than r²SCAN+rVV10's -2.51, so it may miss an oxide. The precursor's carbon has no sink in the model's main runs, so any that stays shuts the face, and limits the growth by assumption. A lack of deposition by the precursor alone, or a window's upper end, is therefore no sign that it's stable. In the other limit, if its carbon can also become graphite with no barrier, which may be too easy, the precursor alone first goes on depositing at 225 °C in rev-vdW-DF2. Only bare C atoms and chains become graphite, so any other fragments can jam the face, and delay that by over 100 K. Near or below the simulated amounts of O*, DFT's layers rebuild the face or react, so their saturation is unsure, and a real face may go on reacting.", "rev-vdW-DF2": 323.0, "r²SCAN+rVV10": 323.0, "optB88-vdW": 323.0}, {"member": "Ni(dmap)2", "note": "None up to 923 K in RPBE. Perhaps lower in rev-vdW-DF2, r²SCAN+rVV10 and optB88-vdW. With no Hubbard U, rev-vdW-DF2 forms NiO from its elements with a static energy of -1.50 eV, 40% less in size than r²SCAN+rVV10's -2.51, so it may miss an oxide. The precursor's carbon has no sink in the model's main runs, so any that stays shuts the face, and limits the growth by assumption. A lack of deposition by the precursor alone, or a window's upper end, is therefore no sign that it's stable. In the other limit, if its carbon can also become graphite with no barrier, which may be too easy, the precursor alone first goes on depositing at 150 °C in rev-vdW-DF2. Only bare C atoms and chains become graphite, so any other fragments can jam the face, and delay that by over 100 K. Near or below the simulated amounts of O*, DFT's layers rebuild the face or react, so their saturation is unsure, and a real face may go on reacting.", "rev-vdW-DF2": 323.0, "r²SCAN+rVV10": 323.0, "optB88-vdW": 323.0}, {"member": "Ni(iPr-dad)2", "note": "None up to 923 K in RPBE. Perhaps lower in rev-vdW-DF2, r²SCAN+rVV10 and optB88-vdW. The precursor's carbon has no sink in the model's main runs, so any that stays shuts the face, and limits the growth by assumption. A lack of deposition by the precursor alone, or a window's upper end, is therefore no sign that it's stable. In the other limit, if its carbon can also become graphite with no barrier, which may be too easy, the precursor alone first goes on depositing at 200 °C in rev-vdW-DF2. Only bare C atoms and chains become graphite, so any other fragments can jam the face, and delay that by over 100 K.", "rev-vdW-DF2": 323.0, "r²SCAN+rVV10": 323.0, "optB88-vdW": 323.0}, {"member": "Ni(tmeda)Cl2", "note": "With shared crowding, 723 K. The precursor's carbon has no sink in the model's main runs, so any that stays shuts the face, and limits the growth by assumption. A lack of deposition by the precursor alone, or a window's upper end, is therefore no sign that it's stable. In the other limit, if its carbon can also become graphite with no barrier, which may be too easy, the precursor alone first goes on depositing at 500 °C in rev-vdW-DF2. Only bare C atoms and chains become graphite, so any other fragments can jam the face, and delay that by over 100 K. Each functional takes free Ni(tmeda)Cl2 at its own lowest spin, with 0 unpaired electrons in rev-vdW-DF2, but 2 in r²SCAN+rVV10 and 2 in RPBE. On the face they all began from rev-vdW-DF2's spin, so one that favours another may bind it too weakly, by up to several tenths of an eV.", "rev-vdW-DF2": 698.0, "r²SCAN+rVV10": 773.0, "optB88-vdW": 748.0, "RPBE": 423.0}, {"member": "NiCp(NO)", "note": "Perhaps lower in rev-vdW-DF2, r²SCAN+rVV10 and optB88-vdW. With no Hubbard U, rev-vdW-DF2 forms NiO from its elements with a static energy of -1.50 eV, 40% less in size than r²SCAN+rVV10's -2.51, so it may miss an oxide. The precursor's carbon has no sink in the model's main runs, so any that stays shuts the face, and limits the growth by assumption. A lack of deposition by the precursor alone, or a window's upper end, is therefore no sign that it's stable. In the other limit, if its carbon can also become graphite with no barrier, which may be too easy, the precursor alone first goes on depositing at 300 °C in rev-vdW-DF2. Only bare C atoms and chains become graphite, so any other fragments can jam the face, and delay that by over 100 K. Near or below the simulated amounts of O*, DFT's layers rebuild the face or react, so their saturation is unsure, and a real face may go on reacting.", "rev-vdW-DF2": 323.0, "r²SCAN+rVV10": 323.0, "optB88-vdW": 323.0, "RPBE": 448.0}, {"member": "NiCp2", "note": "None up to 923 K in RPBE. Perhaps lower in rev-vdW-DF2, r²SCAN+rVV10 and optB88-vdW. With shared crowding, 348 K. The precursor's carbon has no sink in the model's main runs, so any that stays shuts the face, and limits the growth by assumption. A lack of deposition by the precursor alone, or a window's upper end, is therefore no sign that it's stable. In the other limit, if its carbon can also become graphite with no barrier, which may be too easy, the precursor alone first goes on depositing at 275 °C in rev-vdW-DF2. Only bare C atoms and chains become graphite, so any other fragments can jam the face, and delay that by over 100 K.", "rev-vdW-DF2": 323.0, "r²SCAN+rVV10": 323.0, "optB88-vdW": 323.0}], "agreement": {"all methods but RPBE": {"on_each_member's_sign": {"agree": 10, "disagree": 0}, "on_each_pair's_order": {"agree": 9, "disagree": 0, "too_close_to_tell": 36}}, "all methods": {"on_each_member's_sign": {"agree": 10, "disagree": 0}, "on_each_pair's_order": {"agree": 7, "disagree": 1, "too_close_to_tell": 37}}, "r²SCAN+rVV10 against rev-vdW-DF2": {"on_each_member's_sign": {"agree": 10, "disagree": 0}, "on_each_pair's_order": {"agree": 9, "disagree": 0, "too_close_to_tell": 36}, "mean_difference": 7.5, "mean_absolute_difference_as_percent_of_the_mean_size": 2.1, "mean_absolute_difference_in_changes_between_members_as_percent_of_their_mean_size": 20.0}, "optB88-vdW against rev-vdW-DF2": {"on_each_member's_sign": {"agree": 10, "disagree": 0}, "on_each_pair's_order": {"agree": 9, "disagree": 0, "too_close_to_tell": 36}, "mean_difference": 5.0, "mean_absolute_difference_as_percent_of_the_mean_size": 1.4, "mean_absolute_difference_in_changes_between_members_as_percent_of_their_mean_size": 13.3}, "RPBE against rev-vdW-DF2": {"on_each_member's_sign": {"agree": 3, "disagree": 0}, "on_each_pair's_order": {"agree": 0, "disagree": 1, "too_close_to_tell": 2}, "mean_difference": 150.0, "mean_absolute_difference_as_percent_of_the_mean_size": 74.4, "mean_absolute_difference_in_changes_between_members_as_percent_of_their_mean_size": 233.3}}}, {"quantity": "the lowest temperature at which the precursor by itself goes on depositing if its carbon can also become graphite with no barrier, in K", "methods_and_checks": ["Our own mean-field simulations of thermal ALD on one face of the film, every 25 °C from 50 to 650 °C, with rate constants from plane-wave DFT: rev-vdW-DF2's structures and vibrations, and each functional's single points. Doses are 10 Pa of the precursor for 2 s and 100 Pa of each co-reactant for 10 s. optB88-vdW is close kin to rev-vdW-DF2, and RPBE has no dispersion, which can give a molecule a false barrier to landing. The model has only the film's own surface and buries free carbon only where a quantity says so, so it can miss the decomposition that ends a real window. It assumes that by-products never return, so that an uphill cycle can run, that a dose of Si or B limits itself, and that just one layer of a compound film can react in a cycle, and mixes freely. It also assumes that H and a co-reactant's own species don't crowd the precursor's, though in DFT's layers they do. Many windows rest on that, so a note gives rev-vdW-DF2's value with shared crowding where it differs. Each cycle has its own list of steps, whose choice can change a carbon-bearing precursor's growth hundreds of times, and decide whether there is any. A full layer can jam, since a step's products need their whole size in it, which can give a false lack of growth. Growth can be very sensitive to those sizes: making one residue 7% smaller cut one cycle's a hundredfold, and giving fragments that differ only in H their own sizes, in place of one, moved some onsets by over 200 K, in several functionals alike. Growth counts as the film's where it's near its composition, the precursor doesn't go on depositing with its residues, and no one foreign solid stays favoured, with over one atom a nm² of its foreign elements on the face, through all the doses (in unlimited growth, the precursor's) of the last cycle, or of most of the last ones where they swing. One usually is after some dose, so a real film may be impure. Growth doesn't count as self-limited where a longer dose of the precursor, or of a co-reactant with Al or Zn, was found to raise the deposit steeply, to several layers. All four functionals put every checked deposition from a halide, a carbonyl or RuO4 too far uphill, by about half of its enthalpy's mean size, so a lack of growth, or etching, may be false even where they agree. This model missed our pass mark against published processes (70% of each outcome right, and temperatures within 50 K, better than guessing their median and 75% in order). So did an earlier version, whose cases guided its changes. It ran at its own doses, on flat faces, and is fitted to no case, but wasn't built blind to any. Growth counted, self-limited or not, at any temperature that the paper tried, unless one foreign solid stayed favoured. The figures are rev-vdW-DF2's. Its new cases are too few for a pass. Of 6 processes that grew the metal, it grew it in 3, but all of those are just old cases with one more dose. In 6 that grew an oxide or a nitride, it grew no metal, but nothing else either. For 7 precursors, its temperatures of decomposition were a mean 219 K from the published ones (42% of the absolute temperature; +162 K with its sign), or 120 K (23%; +40 K) if their carbon can become graphite, against 85 K for guessing their median. Many of the published ones are only upper bounds, and one is disputed. On the old cases, which are no test of the changes, it grew the metal in 19 of the 24 that did (RPBE in 4, and rev-vdW-DF2 in 2 if every adsorbate crowds every other), and wrongly in 3 of the 11 that didn't. It was off by 78 K (16%; +58 K) in 18 lowest reported temperatures of growth, against 47 K for guessing, and by 267 K (50%; +255 K) in 8 of decomposition, or 126 K (24%; +37 K) with graphite, against 86 K. Temperatures outside 50 to 650 °C count as those ends, and without graphite 9 of the 15 precursors didn't decompose below 650 °C. Most of the processes that grew the metal burn the ligands of Ru, Rh or Ir, and none confirms the model's growth from a chloride, or of a silicide or an aluminide. The model also missed our pass mark on published processes for Co, Cu, Ni, Pt, W and four nitrides, with no silicide or aluminide among them. They were listed beforehand, but the model was then changed after runs on closely related cycles, and a few weren't calculated. In rev-vdW-DF2 it grew the metal in 13 of 15 that did (7 if every adsorbate crowds every other, and 4 in RPBE), though two of those were only a Cu precursor's own decomposition. The count stayed at 13 until more of nitrogen's steps were added, which made it 14, but that came after these results had been seen, so the gain is no test. It grew the metal in just 2 of 12 more that had been set aside as poorer tests. It grew a conducting nitride in 2 of 10 that did, and only from 450 °C. Of 28 that gave an oxide, another nitride or nothing, it wrongly grew the conductor in 11 (4 with that crowding), and nothing in 14. With O₂ or O₃ as the only co-reactant, all 12 processes of Co, Cu, Ni and W really gave oxides, but it gave the metal in 7. It was off by a mean 122 K (23% of the absolute temperature; +89 K with its sign) in 11 lowest reported temperatures of growth, most of all on the nitrides, against 79 K for guessing their median. In 11 temperatures of decomposition, many only bounds and none on Cu or Ni, it was off by 264 K (51%; +264 K), or 135 K (26%; +84 K) with graphite, against 66 K. Those figures count as 650 °C the 2 that didn't grow below that, and the 7 that didn't decompose (1 with graphite)."], "members": [{"member": "Ni(CH2CHCH2)2", "note": "With shared crowding, 448 K. The precursor's carbon has no sink in the model's main runs, so any that stays shuts the face, and limits the growth by assumption. A lack of deposition by the precursor alone, or a window's upper end, is therefore no sign that it's stable. In the other limit, if its carbon can also become graphite with no barrier, which may be too easy, the precursor alone first goes on depositing at 150 °C in rev-vdW-DF2. Only bare C atoms and chains become graphite, so any other fragments can jam the face, and delay that by over 100 K.", "rev-vdW-DF2": 423.0, "r²SCAN+rVV10": 423.0, "optB88-vdW": 423.0, "RPBE": 848.0}, {"member": "Ni(CH2CHCH2)Cp", "note": "No temperature can be given in RPBE. With shared crowding, 598 K. The precursor's carbon has no sink in the model's main runs, so any that stays shuts the face, and limits the growth by assumption. A lack of deposition by the precursor alone, or a window's upper end, is therefore no sign that it's stable. In the other limit, if its carbon can also become graphite with no barrier, which may be too easy, the precursor alone first goes on depositing at 300 °C in rev-vdW-DF2. Only bare C atoms and chains become graphite, so any other fragments can jam the face, and delay that by over 100 K.", "rev-vdW-DF2": 573.0, "r²SCAN+rVV10": 523.0, "optB88-vdW": 573.0}, {"member": "Ni(CO)4", "note": "Perhaps lower in RPBE. With no Hubbard U, rev-vdW-DF2 forms NiO from its elements with a static energy of -1.50 eV, 40% less in size than r²SCAN+rVV10's -2.51, so it may miss an oxide. The precursor's carbon has no sink in the model's main runs, so any that stays shuts the face, and limits the growth by assumption. A lack of deposition by the precursor alone, or a window's upper end, is therefore no sign that it's stable. In the other limit, if its carbon can also become graphite with no barrier, which may be too easy, the precursor alone first goes on depositing at 75 °C in rev-vdW-DF2. Only bare C atoms and chains become graphite, so any other fragments can jam the face, and delay that by over 100 K. Near or below the simulated amounts of O*, DFT's layers rebuild the face or react, so their saturation is unsure, and a real face may go on reacting.", "rev-vdW-DF2": 348.0, "r²SCAN+rVV10": 348.0, "optB88-vdW": 348.0, "RPBE": 323.0}, {"member": "Ni(EtCp)2", "note": "No temperature can be given in RPBE. The precursor's carbon has no sink in the model's main runs, so any that stays shuts the face, and limits the growth by assumption. A lack of deposition by the precursor alone, or a window's upper end, is therefore no sign that it's stable. In the other limit, if its carbon can also become graphite with no barrier, which may be too easy, the precursor alone first goes on depositing at 350 °C in rev-vdW-DF2. Only bare C atoms and chains become graphite, so any other fragments can jam the face, and delay that by over 100 K.", "rev-vdW-DF2": 623.0, "r²SCAN+rVV10": 598.0, "optB88-vdW": 623.0}, {"member": "Ni(Me-amd)2", "note": "No temperature can be given in RPBE. The precursor's carbon has no sink in the model's main runs, so any that stays shuts the face, and limits the growth by assumption. A lack of deposition by the precursor alone, or a window's upper end, is therefore no sign that it's stable. In the other limit, if its carbon can also become graphite with no barrier, which may be too easy, the precursor alone first goes on depositing at 300 °C in rev-vdW-DF2. Only bare C atoms and chains become graphite, so any other fragments can jam the face, and delay that by over 100 K. Near or below the simulated amounts of CN*, DFT's layers rebuild the face or react, so their saturation is unsure, and a real face may go on reacting.", "rev-vdW-DF2": 573.0, "r²SCAN+rVV10": 573.0, "optB88-vdW": 573.0}, {"member": "Ni(acac)2", "note": "No temperature can be given in RPBE. With no Hubbard U, rev-vdW-DF2 forms NiO from its elements with a static energy of -1.50 eV, 40% less in size than r²SCAN+rVV10's -2.51, so it may miss an oxide. The precursor's carbon has no sink in the model's main runs, so any that stays shuts the face, and limits the growth by assumption. A lack of deposition by the precursor alone, or a window's upper end, is therefore no sign that it's stable. In the other limit, if its carbon can also become graphite with no barrier, which may be too easy, the precursor alone first goes on depositing at 225 °C in rev-vdW-DF2. Only bare C atoms and chains become graphite, so any other fragments can jam the face, and delay that by over 100 K. Near or below the simulated amounts of O*, DFT's layers rebuild the face or react, so their saturation is unsure, and a real face may go on reacting.", "rev-vdW-DF2": 498.0, "r²SCAN+rVV10": 473.0, "optB88-vdW": 473.0}, {"member": "Ni(dmap)2", "note": "No temperature can be given in RPBE. With shared crowding, 448 K. With no Hubbard U, rev-vdW-DF2 forms NiO from its elements with a static energy of -1.50 eV, 40% less in size than r²SCAN+rVV10's -2.51, so it may miss an oxide. The precursor's carbon has no sink in the model's main runs, so any that stays shuts the face, and limits the growth by assumption. A lack of deposition by the precursor alone, or a window's upper end, is therefore no sign that it's stable. In the other limit, if its carbon can also become graphite with no barrier, which may be too easy, the precursor alone first goes on depositing at 150 °C in rev-vdW-DF2. Only bare C atoms and chains become graphite, so any other fragments can jam the face, and delay that by over 100 K. Near or below the simulated amounts of O*, DFT's layers rebuild the face or react, so their saturation is unsure, and a real face may go on reacting.", "rev-vdW-DF2": 423.0, "r²SCAN+rVV10": 448.0, "optB88-vdW": 423.0}, {"member": "Ni(iPr-dad)2", "note": "No temperature can be given in RPBE. With shared crowding, 498 K. The precursor's carbon has no sink in the model's main runs, so any that stays shuts the face, and limits the growth by assumption. A lack of deposition by the precursor alone, or a window's upper end, is therefore no sign that it's stable. In the other limit, if its carbon can also become graphite with no barrier, which may be too easy, the precursor alone first goes on depositing at 200 °C in rev-vdW-DF2. Only bare C atoms and chains become graphite, so any other fragments can jam the face, and delay that by over 100 K.", "rev-vdW-DF2": 473.0, "r²SCAN+rVV10": 498.0, "optB88-vdW": 498.0}, {"member": "Ni(tmeda)Cl2", "note": "With shared crowding, 798 K. The precursor's carbon has no sink in the model's main runs, so any that stays shuts the face, and limits the growth by assumption. A lack of deposition by the precursor alone, or a window's upper end, is therefore no sign that it's stable. In the other limit, if its carbon can also become graphite with no barrier, which may be too easy, the precursor alone first goes on depositing at 500 °C in rev-vdW-DF2. Only bare C atoms and chains become graphite, so any other fragments can jam the face, and delay that by over 100 K. Each functional takes free Ni(tmeda)Cl2 at its own lowest spin, with 0 unpaired electrons in rev-vdW-DF2, but 2 in r²SCAN+rVV10 and 2 in RPBE. On the face they all began from rev-vdW-DF2's spin, so one that favours another may bind it too weakly, by up to several tenths of an eV.", "rev-vdW-DF2": 773.0, "r²SCAN+rVV10": 898.0, "optB88-vdW": 773.0, "RPBE": 598.0}, {"member": "NiCp(NO)", "note": "With shared crowding, 598 K. With no Hubbard U, rev-vdW-DF2 forms NiO from its elements with a static energy of -1.50 eV, 40% less in size than r²SCAN+rVV10's -2.51, so it may miss an oxide. The precursor's carbon has no sink in the model's main runs, so any that stays shuts the face, and limits the growth by assumption. A lack of deposition by the precursor alone, or a window's upper end, is therefore no sign that it's stable. In the other limit, if its carbon can also become graphite with no barrier, which may be too easy, the precursor alone first goes on depositing at 300 °C in rev-vdW-DF2. Only bare C atoms and chains become graphite, so any other fragments can jam the face, and delay that by over 100 K. Near or below the simulated amounts of O*, DFT's layers rebuild the face or react, so their saturation is unsure, and a real face may go on reacting.", "rev-vdW-DF2": 573.0, "r²SCAN+rVV10": 548.0, "optB88-vdW": 598.0, "RPBE": 573.0}, {"member": "NiCp2", "note": "No temperature can be given in RPBE. With shared crowding, 573 K. The precursor's carbon has no sink in the model's main runs, so any that stays shuts the face, and limits the growth by assumption. A lack of deposition by the precursor alone, or a window's upper end, is therefore no sign that it's stable. In the other limit, if its carbon can also become graphite with no barrier, which may be too easy, the precursor alone first goes on depositing at 275 °C in rev-vdW-DF2. Only bare C atoms and chains become graphite, so any other fragments can jam the face, and delay that by over 100 K.", "rev-vdW-DF2": 548.0, "r²SCAN+rVV10": 523.0, "optB88-vdW": 548.0}], "agreement": {"all methods but RPBE": {"on_each_member's_sign": {"agree": 11, "disagree": 0}, "on_each_pair's_order": {"agree": 42, "disagree": 0, "too_close_to_tell": 13}}, "all methods": {"on_each_member's_sign": {"agree": 11, "disagree": 0}, "on_each_pair's_order": {"agree": 39, "disagree": 2, "too_close_to_tell": 14}}, "r²SCAN+rVV10 against rev-vdW-DF2": {"on_each_member's_sign": {"agree": 11, "disagree": 0}, "on_each_pair's_order": {"agree": 43, "disagree": 0, "too_close_to_tell": 12}, "mean_difference": 2.27, "mean_absolute_difference_as_percent_of_the_mean_size": 5.6, "mean_absolute_difference_in_changes_between_members_as_percent_of_their_mean_size": 35.6}, "optB88-vdW against rev-vdW-DF2": {"on_each_member's_sign": {"agree": 11, "disagree": 0}, "on_each_pair's_order": {"agree": 46, "disagree": 0, "too_close_to_tell": 9}, "mean_difference": 2.27, "mean_absolute_difference_as_percent_of_the_mean_size": 1.3, "mean_absolute_difference_in_changes_between_members_as_percent_of_their_mean_size": 9.6}, "RPBE against rev-vdW-DF2": {"on_each_member's_sign": {"agree": 4, "disagree": 0}, "on_each_pair's_order": {"agree": 3, "disagree": 2, "too_close_to_tell": 1}, "mean_difference": 56.2, "mean_absolute_difference_as_percent_of_the_mean_size": 29.5, "mean_absolute_difference_in_changes_between_members_as_percent_of_their_mean_size": 128.1}}}, {"quantity": "the width of the film's window of self-limited growth up to 400 °C, in K (25 for each temperature in it)", "methods_and_checks": ["Our own mean-field simulations of thermal ALD on one face of the film, every 25 °C from 50 to 650 °C, with rate constants from plane-wave DFT: rev-vdW-DF2's structures and vibrations, and each functional's single points. Doses are 10 Pa of the precursor for 2 s and 100 Pa of each co-reactant for 10 s. optB88-vdW is close kin to rev-vdW-DF2, and RPBE has no dispersion, which can give a molecule a false barrier to landing. The model has only the film's own surface and buries free carbon only where a quantity says so, so it can miss the decomposition that ends a real window. It assumes that by-products never return, so that an uphill cycle can run, that a dose of Si or B limits itself, and that just one layer of a compound film can react in a cycle, and mixes freely. It also assumes that H and a co-reactant's own species don't crowd the precursor's, though in DFT's layers they do. Many windows rest on that, so a note gives rev-vdW-DF2's value with shared crowding where it differs. Each cycle has its own list of steps, whose choice can change a carbon-bearing precursor's growth hundreds of times, and decide whether there is any. A full layer can jam, since a step's products need their whole size in it, which can give a false lack of growth. Growth can be very sensitive to those sizes: making one residue 7% smaller cut one cycle's a hundredfold, and giving fragments that differ only in H their own sizes, in place of one, moved some onsets by over 200 K, in several functionals alike. Growth counts as the film's where it's near its composition, the precursor doesn't go on depositing with its residues, and no one foreign solid stays favoured, with over one atom a nm² of its foreign elements on the face, through all the doses (in unlimited growth, the precursor's) of the last cycle, or of most of the last ones where they swing. One usually is after some dose, so a real film may be impure. Growth doesn't count as self-limited where a longer dose of the precursor, or of a co-reactant with Al or Zn, was found to raise the deposit steeply, to several layers. All four functionals put every checked deposition from a halide, a carbonyl or RuO4 too far uphill, by about half of its enthalpy's mean size, so a lack of growth, or etching, may be false even where they agree. This model missed our pass mark against published processes (70% of each outcome right, and temperatures within 50 K, better than guessing their median and 75% in order). So did an earlier version, whose cases guided its changes. It ran at its own doses, on flat faces, and is fitted to no case, but wasn't built blind to any. Growth counted, self-limited or not, at any temperature that the paper tried, unless one foreign solid stayed favoured. The figures are rev-vdW-DF2's. Its new cases are too few for a pass. Of 6 processes that grew the metal, it grew it in 3, but all of those are just old cases with one more dose. In 6 that grew an oxide or a nitride, it grew no metal, but nothing else either. For 7 precursors, its temperatures of decomposition were a mean 219 K from the published ones (42% of the absolute temperature; +162 K with its sign), or 120 K (23%; +40 K) if their carbon can become graphite, against 85 K for guessing their median. Many of the published ones are only upper bounds, and one is disputed. On the old cases, which are no test of the changes, it grew the metal in 19 of the 24 that did (RPBE in 4, and rev-vdW-DF2 in 2 if every adsorbate crowds every other), and wrongly in 3 of the 11 that didn't. It was off by 78 K (16%; +58 K) in 18 lowest reported temperatures of growth, against 47 K for guessing, and by 267 K (50%; +255 K) in 8 of decomposition, or 126 K (24%; +37 K) with graphite, against 86 K. Temperatures outside 50 to 650 °C count as those ends, and without graphite 9 of the 15 precursors didn't decompose below 650 °C. Most of the processes that grew the metal burn the ligands of Ru, Rh or Ir, and none confirms the model's growth from a chloride, or of a silicide or an aluminide. The model also missed our pass mark on published processes for Co, Cu, Ni, Pt, W and four nitrides, with no silicide or aluminide among them. They were listed beforehand, but the model was then changed after runs on closely related cycles, and a few weren't calculated. In rev-vdW-DF2 it grew the metal in 13 of 15 that did (7 if every adsorbate crowds every other, and 4 in RPBE), though two of those were only a Cu precursor's own decomposition. The count stayed at 13 until more of nitrogen's steps were added, which made it 14, but that came after these results had been seen, so the gain is no test. It grew the metal in just 2 of 12 more that had been set aside as poorer tests. It grew a conducting nitride in 2 of 10 that did, and only from 450 °C. Of 28 that gave an oxide, another nitride or nothing, it wrongly grew the conductor in 11 (4 with that crowding), and nothing in 14. With O₂ or O₃ as the only co-reactant, all 12 processes of Co, Cu, Ni and W really gave oxides, but it gave the metal in 7. It was off by a mean 122 K (23% of the absolute temperature; +89 K with its sign) in 11 lowest reported temperatures of growth, most of all on the nitrides, against 79 K for guessing their median. In 11 temperatures of decomposition, many only bounds and none on Cu or Ni, it was off by 264 K (51%; +264 K), or 135 K (26%; +84 K) with graphite, against 66 K. Those figures count as 650 °C the 2 that didn't grow below that, and the 7 that didn't decompose (1 with graphite)."], "members": [{"member": "Ni(CH2CHCH2)2", "note": "With shared crowding, 0 K. The precursor's own deposition leaves 25 K of rev-vdW-DF2's window if its carbon can also become graphite with no barrier. At 200 °C rev-vdW-DF2 favours solid C after Ni(CH2CHCH2)2, by 1.19 eV an atom; and NiO after O2, by 0.46 eV an atom; and C after CH3OH, by 0.51 eV an atom. The model keeps such atoms on top, for another dose to remove, so a real film may be less pure, or that solid. With no Hubbard U, rev-vdW-DF2 forms NiO from its elements with a static energy of -1.50 eV, 40% less in size than r²SCAN+rVV10's -2.51, so it may miss an oxide. The precursor's carbon has no sink in the model's main runs, so any that stays shuts the face, and limits the growth by assumption. A lack of deposition by the precursor alone, or a window's upper end, is therefore no sign that it's stable. In the other limit, if its carbon can also become graphite with no barrier, which may be too easy, the precursor alone first goes on depositing at 150 °C in rev-vdW-DF2. Only bare C atoms and chains become graphite, so any other fragments can jam the face, and delay that by over 100 K. NiO leaves as fast as its vapour pressure in the model allows at 550 to 650 °C in RPBE. That rate is an upper bound, and the pressure can be several powers of ten off, so any etching, onset or end of growth there is unsure. Near or below the simulated amounts of O*, DFT's layers rebuild the face or react, so their saturation is unsure, and a real face may go on reacting.", "rev-vdW-DF2": 125.0, "r²SCAN+rVV10": 175.0, "optB88-vdW": 100.0, "RPBE": 0.0}, {"member": "Ni(CH2CHCH2)Cp", "note": "With shared crowding, 0 K. The precursor's own deposition leaves 100 K of rev-vdW-DF2's window if its carbon can also become graphite with no barrier. At 300 °C rev-vdW-DF2 favours solid C after Ni(CH2CHCH2)Cp, by 0.92 eV an atom; and NiO after O2, by 0.41 eV an atom; and C after CH3OH, by 0.58 eV an atom. The model keeps such atoms on top, for another dose to remove, so a real film may be less pure, or that solid. With no Hubbard U, rev-vdW-DF2 forms NiO from its elements with a static energy of -1.50 eV, 40% less in size than r²SCAN+rVV10's -2.51, so it may miss an oxide. The precursor's carbon has no sink in the model's main runs, so any that stays shuts the face, and limits the growth by assumption. A lack of deposition by the precursor alone, or a window's upper end, is therefore no sign that it's stable. In the other limit, if its carbon can also become graphite with no barrier, which may be too easy, the precursor alone first goes on depositing at 300 °C in rev-vdW-DF2. Only bare C atoms and chains become graphite, so any other fragments can jam the face, and delay that by over 100 K. NiO leaves as fast as its vapour pressure in the model allows at 550 to 650 °C in RPBE. That rate is an upper bound, and the pressure can be several powers of ten off, so any etching, onset or end of growth there is unsure. Near or below the simulated amounts of O*, DFT's layers rebuild the face or react, so their saturation is unsure, and a real face may go on reacting.", "rev-vdW-DF2": 225.0, "r²SCAN+rVV10": 175.0, "optB88-vdW": 175.0, "RPBE": 0.0}, {"member": "Ni(CO)4", "note": "With shared crowding, 0 K. At 75 °C rev-vdW-DF2 favours solid C after Ni(CO)4, by 0.66 eV an atom; and NiO after O2, by 0.54 eV an atom; and C after CH3OH, by 0.03 eV an atom. The model keeps such atoms on top, for another dose to remove, so a real film may be less pure, or that solid. With no Hubbard U, rev-vdW-DF2 forms NiO from its elements with a static energy of -1.50 eV, 40% less in size than r²SCAN+rVV10's -2.51, so it may miss an oxide. The precursor's carbon has no sink in the model's main runs, so any that stays shuts the face, and limits the growth by assumption. A lack of deposition by the precursor alone, or a window's upper end, is therefore no sign that it's stable. In the other limit, if its carbon can also become graphite with no barrier, which may be too easy, the precursor alone first goes on depositing at 75 °C in rev-vdW-DF2. Only bare C atoms and chains become graphite, so any other fragments can jam the face, and delay that by over 100 K. NiO leaves as fast as its vapour pressure in the model allows at 550 to 650 °C in RPBE. That rate is an upper bound, and the pressure can be several powers of ten off, so any etching, onset or end of growth there is unsure. Near or below the simulated amounts of O*, DFT's layers rebuild the face or react, so their saturation is unsure, and a real face may go on reacting.", "r²SCAN+rVV10": 0.0, "RPBE": 0.0}, {"member": "Ni(EtCp)2", "note": "With shared crowding, 25 K. The precursor's own deposition leaves 175 K of rev-vdW-DF2's window if its carbon can also become graphite with no barrier. At 300 °C rev-vdW-DF2 favours solid C after Ni(EtCp)2, by 0.95 eV an atom; and NiO after O2, by 0.41 eV an atom; and C after CH3OH, by 0.57 eV an atom. The model keeps such atoms on top, for another dose to remove, so a real film may be less pure, or that solid. With no Hubbard U, rev-vdW-DF2 forms NiO from its elements with a static energy of -1.50 eV, 40% less in size than r²SCAN+rVV10's -2.51, so it may miss an oxide. The precursor's carbon has no sink in the model's main runs, so any that stays shuts the face, and limits the growth by assumption. A lack of deposition by the precursor alone, or a window's upper end, is therefore no sign that it's stable. In the other limit, if its carbon can also become graphite with no barrier, which may be too easy, the precursor alone first goes on depositing at 350 °C in rev-vdW-DF2. Only bare C atoms and chains become graphite, so any other fragments can jam the face, and delay that by over 100 K. NiO leaves as fast as its vapour pressure in the model allows at 550 to 650 °C in RPBE. That rate is an upper bound, and the pressure can be several powers of ten off, so any etching, onset or end of growth there is unsure. Near or below the simulated amounts of O*, DFT's layers rebuild the face or react, so their saturation is unsure, and a real face may go on reacting.", "rev-vdW-DF2": 250.0, "r²SCAN+rVV10": 200.0, "optB88-vdW": 275.0, "RPBE": 0.0}, {"member": "Ni(Me-amd)2", "note": "With shared crowding, 0 K. The precursor's own deposition leaves 150 K of rev-vdW-DF2's window if its carbon can also become graphite with no barrier. At 275 °C rev-vdW-DF2 favours solid C after Ni(Me-amd)2, by 0.95 eV an atom; and NiO after O2, by 0.42 eV an atom; and C after CH3OH, by 0.61 eV an atom. The model keeps such atoms on top, for another dose to remove, so a real film may be less pure, or that solid. With no Hubbard U, rev-vdW-DF2 forms NiO from its elements with a static energy of -1.50 eV, 40% less in size than r²SCAN+rVV10's -2.51, so it may miss an oxide. The precursor's carbon has no sink in the model's main runs, so any that stays shuts the face, and limits the growth by assumption. A lack of deposition by the precursor alone, or a window's upper end, is therefore no sign that it's stable. In the other limit, if its carbon can also become graphite with no barrier, which may be too easy, the precursor alone first goes on depositing at 300 °C in rev-vdW-DF2. Only bare C atoms and chains become graphite, so any other fragments can jam the face, and delay that by over 100 K. NiO leaves as fast as its vapour pressure in the model allows at 550 to 650 °C in RPBE. That rate is an upper bound, and the pressure can be several powers of ten off, so any etching, onset or end of growth there is unsure. Near or below the simulated amounts of CN* and O*, DFT's layers rebuild the face or react, so their saturation is unsure, and a real face may go on reacting.", "rev-vdW-DF2": 275.0, "r²SCAN+rVV10": 125.0, "optB88-vdW": 250.0, "RPBE": 0.0}, {"member": "Ni(acac)2", "note": "With shared crowding, 0 K. The precursor's own deposition leaves 25 K of rev-vdW-DF2's window if its carbon can also become graphite with no barrier. At 300 °C rev-vdW-DF2 favours solid C after Ni(acac)2, by 0.97 eV an atom; and NiO after O2, by 0.41 eV an atom; and C after CH3OH, by 0.62 eV an atom. The model keeps such atoms on top, for another dose to remove, so a real film may be less pure, or that solid. With no Hubbard U, rev-vdW-DF2 forms NiO from its elements with a static energy of -1.50 eV, 40% less in size than r²SCAN+rVV10's -2.51, so it may miss an oxide. The precursor's carbon has no sink in the model's main runs, so any that stays shuts the face, and limits the growth by assumption. A lack of deposition by the precursor alone, or a window's upper end, is therefore no sign that it's stable. In the other limit, if its carbon can also become graphite with no barrier, which may be too easy, the precursor alone first goes on depositing at 225 °C in rev-vdW-DF2. Only bare C atoms and chains become graphite, so any other fragments can jam the face, and delay that by over 100 K. NiO leaves as fast as its vapour pressure in the model allows at 550 to 650 °C in RPBE. That rate is an upper bound, and the pressure can be several powers of ten off, so any etching, onset or end of growth there is unsure. Near or below the simulated amounts of O*, DFT's layers rebuild the face or react, so their saturation is unsure, and a real face may go on reacting.", "rev-vdW-DF2": 225.0, "r²SCAN+rVV10": 200.0, "optB88-vdW": 275.0, "RPBE": 0.0}, {"member": "Ni(dmap)2", "note": "With shared crowding, 0 K. At 225 °C rev-vdW-DF2 favours solid C after Ni(dmap)2, by 0.87 eV an atom; and NiO after O2, by 0.45 eV an atom; and C after CH3OH, by 0.61 eV an atom. The model keeps such atoms on top, for another dose to remove, so a real film may be less pure, or that solid. With no Hubbard U, rev-vdW-DF2 forms NiO from its elements with a static energy of -1.50 eV, 40% less in size than r²SCAN+rVV10's -2.51, so it may miss an oxide. The precursor's carbon has no sink in the model's main runs, so any that stays shuts the face, and limits the growth by assumption. A lack of deposition by the precursor alone, or a window's upper end, is therefore no sign that it's stable. In the other limit, if its carbon can also become graphite with no barrier, which may be too easy, the precursor alone first goes on depositing at 150 °C in rev-vdW-DF2. Only bare C atoms and chains become graphite, so any other fragments can jam the face, and delay that by over 100 K. NiO leaves as fast as its vapour pressure in the model allows at 550 to 650 °C in RPBE. That rate is an upper bound, and the pressure can be several powers of ten off, so any etching, onset or end of growth there is unsure. Growth counts as self-limited at 375 to 475 °C in rev-vdW-DF2, though it's unlimited at a lower temperature. Only thresholds tell the two apart, so it may still rise in step with the dose. Growth counts as self-limited at 225 °C in rev-vdW-DF2, but may not be saturated, since at up to 100 K less the deposit rises steeply with a longer dose. Near or below the simulated amounts of O*, DFT's layers rebuild the face or react, so their saturation is unsure, and a real face may go on reacting.", "rev-vdW-DF2": 100.0, "r²SCAN+rVV10": 250.0, "RPBE": 0.0}, {"member": "Ni(iPr-dad)2", "note": "With shared crowding, 0 K. The precursor's own deposition leaves 0 K of rev-vdW-DF2's window if its carbon can also become graphite with no barrier. At 325 °C rev-vdW-DF2 favours solid C after Ni(iPr-dad)2, by 0.95 eV an atom; and NiO after O2, by 0.39 eV an atom; and C after CH3OH, by 0.61 eV an atom. The model keeps such atoms on top, for another dose to remove, so a real film may be less pure, or that solid. With no Hubbard U, rev-vdW-DF2 forms NiO from its elements with a static energy of -1.50 eV, 40% less in size than r²SCAN+rVV10's -2.51, so it may miss an oxide. The precursor's carbon has no sink in the model's main runs, so any that stays shuts the face, and limits the growth by assumption. A lack of deposition by the precursor alone, or a window's upper end, is therefore no sign that it's stable. In the other limit, if its carbon can also become graphite with no barrier, which may be too easy, the precursor alone first goes on depositing at 200 °C in rev-vdW-DF2. Only bare C atoms and chains become graphite, so any other fragments can jam the face, and delay that by over 100 K. NiO leaves as fast as its vapour pressure in the model allows at 550 to 650 °C in RPBE. That rate is an upper bound, and the pressure can be several powers of ten off, so any etching, onset or end of growth there is unsure. Near or below the simulated amounts of O*, DFT's layers rebuild the face or react, so their saturation is unsure, and a real face may go on reacting.", "rev-vdW-DF2": 200.0, "r²SCAN+rVV10": 150.0, "optB88-vdW": 150.0, "RPBE": 0.0}, {"member": "Ni(tmeda)Cl2", "note": "With no Hubbard U, rev-vdW-DF2 forms NiO from its elements with a static energy of -1.50 eV, 40% less in size than r²SCAN+rVV10's -2.51, so it may miss an oxide. The precursor's carbon has no sink in the model's main runs, so any that stays shuts the face, and limits the growth by assumption. A lack of deposition by the precursor alone, or a window's upper end, is therefore no sign that it's stable. In the other limit, if its carbon can also become graphite with no barrier, which may be too easy, the precursor alone first goes on depositing at 500 °C in rev-vdW-DF2. Only bare C atoms and chains become graphite, so any other fragments can jam the face, and delay that by over 100 K. NiO leaves as fast as its vapour pressure in the model allows at 550 to 650 °C in RPBE. That rate is an upper bound, and the pressure can be several powers of ten off, so any etching, onset or end of growth there is unsure. Each functional takes free Ni(tmeda)Cl2 at its own lowest spin, with 0 unpaired electrons in rev-vdW-DF2, but 2 in r²SCAN+rVV10 and 2 in RPBE. On the face they all began from rev-vdW-DF2's spin, so one that favours another may bind it too weakly, by up to several tenths of an eV.", "rev-vdW-DF2": 0.0, "r²SCAN+rVV10": 0.0, "optB88-vdW": 0.0, "RPBE": 0.0}, {"member": "NiCl2", "note": "For this halide the functionals may err downhill. rev-vdW-DF2's enthalpy of NiCl2(g) → Ni(s) + Cl2(g) at 25 °C is 0.29 eV, 63% under CCSD(T)'s 0.78 (which uses the metal's measured sublimation), and optB88-vdW's is near it. So their growth, above all by the precursor alone, may be false or begin too cold. With no Hubbard U, rev-vdW-DF2 forms NiO from its elements with a static energy of -1.50 eV, 40% less in size than r²SCAN+rVV10's -2.51, so it may miss an oxide. NiO leaves as fast as its vapour pressure in the model allows at 550 to 650 °C in RPBE. That rate is an upper bound, and the pressure can be several powers of ten off, so any etching, onset or end of growth there is unsure. In rev-vdW-DF2 NiCl2's dose is over 10,000 times its vapour pressure at 50 to 275 °C, so it would probably just condense there. The model doesn't let it, so any growth there may be false. Near or below the simulated amounts of O*, DFT's layers rebuild the face or react, so their saturation is unsure, and a real face may go on reacting.", "rev-vdW-DF2": 0.0, "r²SCAN+rVV10": 0.0, "optB88-vdW": 0.0, "RPBE": 0.0}, {"member": "NiCp(NO)", "note": "With shared crowding, 25 K. The precursor's own deposition leaves 50 K of rev-vdW-DF2's window if its carbon can also become graphite with no barrier. At 325 °C rev-vdW-DF2 favours solid C after NiCp(NO), by 1.16 eV an atom; and NiO after O2, by 0.39 eV an atom; and C after CH3OH, by 0.59 eV an atom. The model keeps such atoms on top, for another dose to remove, so a real film may be less pure, or that solid. With no Hubbard U, rev-vdW-DF2 forms NiO from its elements with a static energy of -1.50 eV, 40% less in size than r²SCAN+rVV10's -2.51, so it may miss an oxide. The precursor's carbon has no sink in the model's main runs, so any that stays shuts the face, and limits the growth by assumption. A lack of deposition by the precursor alone, or a window's upper end, is therefore no sign that it's stable. In the other limit, if its carbon can also become graphite with no barrier, which may be too easy, the precursor alone first goes on depositing at 300 °C in rev-vdW-DF2. Only bare C atoms and chains become graphite, so any other fragments can jam the face, and delay that by over 100 K. NiO leaves as fast as its vapour pressure in the model allows at 550 to 650 °C in RPBE. That rate is an upper bound, and the pressure can be several powers of ten off, so any etching, onset or end of growth there is unsure. At 200 °C in r²SCAN+rVV10 the cycles don't settle, but swing, and their mean is given. Such swings need the model's uniform layer, and may not be real. Near or below the simulated amounts of O*, DFT's layers rebuild the face or react, so their saturation is unsure, and a real face may go on reacting.", "rev-vdW-DF2": 175.0, "r²SCAN+rVV10": 150.0, "optB88-vdW": 175.0, "RPBE": 175.0}, {"member": "NiCp2", "note": "With shared crowding, 25 K. The precursor's own deposition leaves 50 K of rev-vdW-DF2's window if its carbon can also become graphite with no barrier. At 325 °C rev-vdW-DF2 favours solid C after NiCp2, by 1.03 eV an atom; and NiO after O2, by 0.39 eV an atom; and C after CH3OH, by 0.59 eV an atom. The model keeps such atoms on top, for another dose to remove, so a real film may be less pure, or that solid. With no Hubbard U, rev-vdW-DF2 forms NiO from its elements with a static energy of -1.50 eV, 40% less in size than r²SCAN+rVV10's -2.51, so it may miss an oxide. The precursor's carbon has no sink in the model's main runs, so any that stays shuts the face, and limits the growth by assumption. A lack of deposition by the precursor alone, or a window's upper end, is therefore no sign that it's stable. In the other limit, if its carbon can also become graphite with no barrier, which may be too easy, the precursor alone first goes on depositing at 275 °C in rev-vdW-DF2. Only bare C atoms and chains become graphite, so any other fragments can jam the face, and delay that by over 100 K. NiO leaves as fast as its vapour pressure in the model allows at 550 to 650 °C in RPBE. That rate is an upper bound, and the pressure can be several powers of ten off, so any etching, onset or end of growth there is unsure. Near or below the simulated amounts of O*, DFT's layers rebuild the face or react, so their saturation is unsure, and a real face may go on reacting.", "rev-vdW-DF2": 200.0, "r²SCAN+rVV10": 150.0, "optB88-vdW": 175.0, "RPBE": 0.0}]}]}